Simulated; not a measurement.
{"reaction": "HF + cyclo[OSiH2OSiH2] → HOSiH2OSiH2F", "site": "cyclo[OSiH2OSiH2] stands for a siloxane ring of two Si. The surface is silica.", "what": "Exchange, which opens the ring. It breaks H–F and Si–O, and makes H–O and Si–F.", "about": "In area-selective deposition, unwanted growth often starts at a few sites or flaws of the surface that should stay bare. This is one first reaction at such a site, of a precursor, a fragment of one, an inhibitor, a co-reactant or a by-product. The second reactant is a small molecule that stands for one site of a surface, and its other groups only cap the bonds that would go on into the solid. It's free in the gas, so it lacks the solid's stiffness, crowding and neighbouring sites, and a cap that bends round and binds can set a value or a trend. Each molecule is taken as a monomer, though some dimerise, as many of Al's do. The entropies and rates are those of two free molecules, so they don't give a chance of sticking to a surface. The reaction was listed by rule, so the same pair may react faster in another way, and its molecules may never have been made. A complex may be held by a cap, and needn't be the lowest. Formulas show which atoms were joined at the start, and no multiple bonds.", "method": {"program": "PySCF 2.15.1, in Gaussian basis sets with density fitting. Elements beyond Kr have scalar-relativistic core potentials, and lighter ones no relativity.", "search": "The learned potential OrbMol-v2 searched each molecule's shapes, conformers and spins. It sought the path from random guesses with the bonds half made, and by drawing the free molecules together, and followed each saddle down on both sides. Isomers of one complex are taken to interconvert freely.", "structures": "The lowest few forms of each molecule and the lowest path's saddles were relaxed in ωB97X-D3(BJ), in def2-TZVP with def2-SVP on C and H. So were that path's intermediates, and the reactants' complex and the deepest one where the potential binds them by over 34 kJ/mol, in one whole spin. That functional also gave the harmonic vibrations (by finite differences), the dipoles, the Mayer bond orders and the Hirshfeld charges, whose free atoms are spherical, spin-restricted Hartree–Fock ones.", "energies": "Single points on those structures in def2-TZVPD, with no counterpoise correction. ωB97M-V is the main method, and each molecule has the spin that is lowest in it. Open shells are unrestricted, and so is a singlet saddle, pair's complex or molecule with a partly filled d shell, where ωB97X-D3(BJ) finds that lower. Those states were tested for stability only in that functional, from which the others start. The d⁰ molecules of Cr, Ru and Os were tested too, unless a doubt says otherwise, but are taken as open shells only where all four functionals prefer that by 8 kJ/mol or more, since exact exchange favours it. Other singlet molecules are restricted and untested. r²SCAN has no exact exchange, and usually puts barriers too low. Spin–orbit coupling is left out, but for the levels of free O, OH and halogen atoms, which are from separate first-order PBE0 runs in our DFT code.", "CCSD(T)": "On restricted Hartree–Fock orbitals with a frozen core, in def2-TZVPP, plus MP2's change on going to def2-QZVPP. It isn't extrapolated to a complete basis. Transition metals' outer s and p shells, and the d shells of Ga to Br and In to I, are correlated in these valence bases with no counterpoise correction, which overbinds their saddles and complexes (by up to 26 kJ/mol, or 39%, in a few tests in MP2).", "thermal_terms": "Ideal gases at 1 bar, of rigid rotors with unscaled harmonic vibrations, each in one conformer. The entropy of modes under about 100 cm⁻¹ is damped by Grimme's formula. All the methods share these terms.", "rates": "Transition-state theory from the free reactants over each saddle, with Eckart's tunnelling. That is in series with their meeting, as hard spheres 5 Å across, and with the products' parting, by detailed balance with such a meeting (or for a single product, with its falling apart at kT/h). They're forward rates, in the limit of high pressure, with any complex in a steady state. An error of 10 kJ/mol changes one eightfold at 300 °C. The shared entropies' error can be tenfold too, and isn't in the spread."}, "known_errors": ["Against measurements on small molecules, ωB97M-V missed three of our five marks. Its reaction enthalpies are off by 7 kJ/mol on average (8%) in 27 cases with no transition metal, which passed, and by 20 (24%) in 14 with one, which missed. Its 16 rates of abstraction are off threefold on average, which passed. Its 12 other rates are off twentyfold, and their changes between like cases by 106%, which missed. The worst are its only two of transition metals: Ti(NMe2)4 with NH3 is ten million times too slow, for no known reason, and Fe(CO)4 with H2, which changes spin, 20,000 times too fast. Its 20 activation energies are off by 7 kJ/mol (42%), which missed. In that order CCSD(T), which lacks that Ti case, is off by 6%, 16%, elevenfold, eightfold and 21%. Four more cases have no calculated rate. Nearly all the rates are of silanes and germanes, and none is of Mo, W, Ru, Rh or Ir, nor of an exchange between centres, a silylation, an addition to an oxo or a transfer of O.", "In 47 random cases with a rate, most of them small, a separate search from other random starts gave one over ten times higher in 1 (2%), by 300,000 times, and over ten times lower in 2.", "DFT refines only the potential's lowest saddle for a stage, unless that fails. ", "No site's model was checked against a measurement on a surface. So a small difference between two sites may be chance."], "molecules": {"HF": {"spin": "singlet", "reacting_bonds": ["H–F 0.93 Å, order 0.97"], "dipole_D": 1.9, "symmetry_number": 1}, "cyclo[OSiH2OSiH2]": {"spin": "singlet", "reacting_bonds": ["Si–O 1.68 Å, order 1.06"], "charges_e": ["Si +0.50"], "dipole_D": 0.0, "symmetry_number": 4}, "HOSiH2OSiH2F": {"spin": "singlet", "reacting_bonds": ["H–O 0.96 Å, order 0.94", "Si–F 1.61 Å, order 1.06"], "charges_e": ["Si +0.50"], "dipole_D": 0.62, "symmetry_number": 1}}, "the_parted_bond_in_the_product": "H–F 2.79 Å, order 0.00", "reaction_enthalpy_at_298_K_kJ_mol": {"ωB97M-V": -165.6, "PW6B95-D3(BJ)": -160.4, "PBE0-D3(BJ)": -162.6, "r²SCAN-D4": -170.3, "CCSD(T)": -166.8, "range": "9.9 kJ/mol, 6% of their mean size", "signs": "agree"}, "of_which_zero_point_kJ_mol": 8.8, "reaction_entropy_at_298_K_J_mol_K": -94.2, "ωB97M-V_reaction_free_energy_at_1_bar_kJ_mol": {"100 °C": -129.5, "200 °C": -118.8, "300 °C": -107.9, "400 °C": -96.9}, "paths": [{"whole_spin": "singlet", "tries": 192, "path": "The lowest found. A lower one may exist.", "stages": [{"saddle_between": "the reactants' complex and the product, by descents in DFT", "imaginary_mode_cm-1": "822i", "enthalpy_over_the_free_reactants_at_298_K_kJ_mol": {"ωB97M-V": 23.7, "PW6B95-D3(BJ)": 23.9, "PBE0-D3(BJ)": 21.3, "r²SCAN-D4": 14.6, "CCSD(T)": 33.9, "range": "19.3 kJ/mol, 82% of their mean size", "signs": "agree"}, "of_which_zero_point_kJ_mol": 0.1, "entropy_at_298_K_J_mol_K": -129.0, "parting": ["H–F 1.24 Å, order 0.40", "Si–O 1.82 Å, order 0.74"], "forming": ["H–O 1.13 Å, order 0.53", "Si–F 1.92 Å, order 0.57"], "charge_on_the_first_reactants_atoms_e": -0.03, "structure_Å": "F 0.00 0.00 0.00; H 0.18 0.94 0.79; O 0.09 2.06 0.67; Si -0.09 3.70 0.30; H 1.20 4.42 0.45; H -1.15 4.32 1.12; O -0.50 3.30 -1.22; Si -0.37 1.58 -1.02; H 0.70 1.23 -1.97; H -1.74 1.12 -1.27"}], "lowest_complexes_found": [{"what": "the reactants' complex", "enthalpy_over_the_free_reactants_at_298_K_kJ_mol": {"ωB97M-V": -29.5, "PW6B95-D3(BJ)": -29.1, "PBE0-D3(BJ)": -31.9, "r²SCAN-D4": -30.8, "range": "2.8 kJ/mol, 9% of their mean size", "signs": "agree"}, "entropy_at_298_K_J_mol_K": -104.7, "parting": ["H–F 0.95 Å, order 0.95", "Si–O 1.69 Å, order 0.97"], "forming": ["H–O 1.67 Å, order 0.09", "Si–F 3.99 Å, order 0.00"], "charge_on_the_first_reactants_atoms_e": -0.13}]}], "rates": {"°C": [100, 200, 300, 400], "log10_rate_constant_cm3_per_molecule_and_s": {"ωB97M-V": [-16.3, -15.5, -15.0, -14.6], "PW6B95-D3(BJ)": [-16.3, -15.6, -15.0, -14.6], "PBE0-D3(BJ)": [-16.0, -15.3, -14.8, -14.4], "r²SCAN-D4": [-15.1, -14.5, -14.2, -13.9], "CCSD(T)": [-17.7, -16.7, -15.9, -15.4], "range": [2.6, 2.2, 1.7, 1.5]}, "ωB97M-V_log10_chance_per_collision": [-7.1, -6.3, -5.8, -5.5], "ωB97M-V_limited_at_300_°C_by": "a saddle", "ωB97M-V_tunnelling_factor_at_the_highest_saddle": [1.5, 1.3, 1.2, 1.1]}, "run_times": ["search over shapes, conformers and spins, with the learned potential OrbMol-v2, 3 runs (2 to 10 atoms): 12 to 53 s each on 4 vCPUs (AMD EPYC).", "ωB97X-D3(BJ) relaxations and vibrations, and single points in four functionals, in PySCF (2 atoms): 10 s on 4 vCPUs (AMD EPYC).", "ωB97X-D3(BJ) relaxations and vibrations, and single points in four functionals, in PySCF, 2 runs (8 to 10 atoms): 87 to 262 s each on 8 vCPUs (AMD EPYC).", "search for a reaction's path, with the learned potential OrbMol-v2, 2 runs (10 atoms): 209 to 356 s each on 16 vCPUs (AMD EPYC).", "ωB97X-D3(BJ) saddle search and vibrations, and single points in four functionals, in PySCF (10 atoms): 624 s on 8 vCPUs (AMD EPYC).", "ωB97X-D3(BJ) relaxation of a complex, its vibrations, and single points in four functionals, in PySCF (10 atoms): 240 s on 8 vCPUs (AMD EPYC).", "CCSD(T) in a triple-zeta basis, and MP2 in that and a quadruple-zeta one, in PySCF, 3 runs (8 to 10 atoms): 163 to 486 s each on 8 vCPUs (AMD EPYC).", "CCSD(T) in a triple-zeta basis, and MP2 in that and a quadruple-zeta one, in PySCF (2 atoms): 4 s on 4 vCPUs (AMD EPYC)."]}